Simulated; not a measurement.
{"material": "I-42m Ag₂ZnSnS₄(001) on P4mm BaTiO₃(100)", "family": "junctions of semiconductors and insulators", "design": {"substrate": "BaTiO3", "film": "Ag2ZnSnS4", "fit": 1}, "method": "One abrupt interface between two stoichiometric slabs in vacuum, at 0 K, with the film strained to the substrate. Indices are on the axes of each space group's standard setting. Each crystal was relaxed beforehand in r²SCAN+rVV10 in VASP. The learned potential PET-MAD ranked its faces and endings, and with D3 chose the arrangement, and but for magnetic metals and some other magnets set the film's thinning and inner displacements and each slab's far face, which DFT holds as they are. r²SCAN+rVV10 in our DFT code (PAW, 480 eV, dipole correction) relaxed up to 6 Å on each side of the interface, and the same atoms of each slab alone, for up to three pairs of endings. The values are those of the pair with the highest work of separation less the cost of its two cuts, which is the potential's less what the bare slabs gain in DFT. Band edges are those of the unstrained bulk crystals in HSE06, plus any spin–orbit shift from r²SCAN in VASP, lined up by the atoms' potentials in each slab's middle, and followed to the interface along any field there.", "check_against_measurements": {"summary": "The valence offsets were compared with published measurements on 103 pairs, whatever face was measured, and the conduction offsets on 40, many of them derived from measured gaps. They were 0.91 and 0.93 eV off (root mean square). Half of the valence offsets were within 0.38 eV, but 19 missed by over 1 eV, and the worst by 3.9 eV. Sorted afterwards, those with a face that is said to be made neutral by a partly filled plane, or with a warning of a field, did no better than predicting no change, and those with a gap of over 6 eV were about 1.2 eV off. The work and the dipole are unchecked. About a fifth of the library was added after this comparison: most of its magnets, ordered alloys and semimetals, every crystal of over 24 atoms, and those with Pr, Nd or a noble gas.", "properties": {"valence offset": {"bar": "missed, with a mean error in a change of 0.92 eV, against a bar of 0.35 and 1.76 for predicting no change", "least_change_taken_as_resolved": "0.95 eV"}, "conduction offset": {"bar": "missed, with a mean error in a change of 0.70 eV, against a bar of 0.35 and 1.42 for predicting no change", "least_change_taken_as_resolved": "0.95 eV"}}}, "warnings": ["Nothing tests how far the two crystals would react in time, or whether this interface could be grown. Other faces, endings or oxygen contents can give very different values."], "caution": "Some of these results are doubtful; see the notes after them.", "substrate": {"formula": "BaTiO3", "space_group": "P4mm", "lattice_lengths_A": [3.976, 3.976, 4.038], "face": "(100)", "cells_in_the_ending": 1, "outer_planes_before_relaxing": "TiO₂, BaO at 2.0 Å", "on_the_relaxed_bare_face": "each element's outermost atom lies at a depth of 0.0 Å for O, 0.1 Å for Ti and 1.9 Å for Ba", "hse06_gap_eV": 3.28, "r2scan_rvv10_gap_without_spin_orbit_coupling_eV": 2.21, "spin_orbit_coupling_included": true, "bare_ionisation_energy_eV": 7.46, "bare_electron_affinity_eV": 4.17}, "film": {"formula": "Ag2ZnSnS4", "space_group": "I-42m", "lattice_lengths_A": [5.451, 5.451, 12.152], "face": "(001)", "cells_in_the_ending": 1, "outer_planes_before_relaxing": "Ag, S₂ at 1.6 Å (the cut goes through a plane of Ag₂, and leaves it partly filled, with Ag)", "on_the_relaxed_bare_face": "each element's outermost atom lies at a depth of 0.0 Å for Ag, 0.4 Å for S, 1.7 Å for Zn and 1.8 Å for Sn", "note": "The lattice lengths are the unstrained crystal's, and the bare levels the strained film's.", "hse06_gap_eV": 1.32, "r2scan_rvv10_gap_without_spin_orbit_coupling_eV": 0.64, "spin_orbit_coupling_included": true, "bare_ionisation_energy_eV": 5.7, "bare_electron_affinity_eV": 4.37}, "fit": "1 cell of Ag₂ZnSnS₄(001) on 2 of BaTiO₃(100), with [100] along [011], in 32.1 Å² and 82 atoms; the film is strained by +4.8% and +3.2% in the plane and −5.3% along its normal", "values": {"valence_offset_eV": 1.56, "conduction_offset_eV": -0.4, "work_of_separation_J_per_m2": 0.82, "shortest_distance_across_A": 2.51, "interface_dipole_eV": -0.2, "alignment": "straddling (type I), with the lower conduction edge in Ag₂ZnSnS₄ and the higher valence edge in Ag₂ZnSnS₄"}, "standard_errors": {}, "definitions": {"valence_offset_eV": "The film's valence edge less the substrate's.", "conduction_offset_eV": "The film's conduction edge less the substrate's.", "work_of_separation_J_per_m2": "The energy to part the interface into two relaxed slabs, with the film still strained.", "shortest_distance_across_A": "The shortest distance between an atom of the substrate and one of the film.", "interface_dipole_eV": "How far joining raises the film's levels against the substrate's, from where a common vacuum level puts them."}, "search": ["the learned potential PET-MAD, with D3's dispersion, relaxed 32 placings of 2 pairs of endings, and has a work of separation of 0.81 J/m² for this one", "BaTiO₃ ends, before relaxing and in one cell of its face, in TiO₂, BaO at 2.0 Å", "Ag₂ZnSnS₄ ends, before relaxing and in one cell of its face, in Ag, S₂ at 1.6 Å (the cut goes through a plane of Ag₂, and leaves it partly filled, with Ag)"], "other_endings": ["in the same DFT with BaTiO₃ ending in BaO, TiO₂ at 2.0 Å, which ranks 0.12 J/m² behind: valence offset +0.07 eV, conduction offset −1.89 eV, dipole +1.94 eV and work of separation 0.69 J/m², with a bare ionisation energy of 3.83 eV for BaTiO₃ and Ag–O nearest across (its joined cell's furthest atom, of Ag, moved 0.61 Å)"], "bonding": "shortest distance across 2.51 Å (Ag–O, the film's atom first); contacts within 1.17 times their covalent radii and 0.7 Å of both atoms' shortest: S–Ti 6.2 per nm² at 2.66 Å, Ag–Ti 3.1 per nm² at 3.18 Å", "structure": {"cell_A": [[3.976, 4.038, 0.0], [-3.976, 4.038, 0.0], [0.0, 0.0, 56.0]], "symbols": "Ba O Ti O O Ba O Ti O O Ba O Ti O O Ba O Ti O O Ba O Ti O O Ba O Ti O O Ba O Ti O O Ba O Ti O O Ba O Ti O O Ba O Ti O O Ag S S Zn Sn S S Ag Ag S S Zn Sn S S Ag Ag S S Zn Sn S S Ag Ag S S Zn Sn S S Ag", "substrate_atoms": 50, "positions_from_the_learned_potential_A": [[0.01, 0.02, 7.66], [-2.0, 6.01, 7.62], [2.0, 2.07, 9.51], [1.99, 3.97, 9.52], [-0.01, 1.98, 9.53], [0.0, 0.01, 11.57], [-1.99, 6.01, 11.56], [1.99, 2.09, 13.53], [1.99, 3.95, 13.53], [-0.0, 1.97, 13.53], [-0.0, 0.01, 15.52], [-1.99, 6.01, 15.52], [1.99, 2.09, 17.5], [1.99, 3.95, 17.5], [-0.0, 1.97, 17.5], [-0.0, 0.01, 19.49], [-1.99, 6.01, 19.49], [1.93, 2.1, 21.47], [2.0, 3.94, 21.48], [0.04, 1.96, 21.48], [0.01, 0.02, 23.48], [-1.99, 6.0, 23.47], [-1.87, 6.12, 25.39], [1.99, 3.9, 25.47], [-0.08, 1.95, 25.41], [0.01, 4.06, 7.66], [1.98, 6.01, 7.62], [-1.97, 2.07, 9.51], [-1.99, 3.97, 9.52], [-0.01, 6.02, 9.53], [0.0, 4.05, 11.57], [1.99, 6.01, 11.56], [-1.99, 2.09, 13.53], [-1.99, 3.95, 13.53], [-0.0, 6.01, 13.53], [-0.0, 4.05, 15.52], [1.99, 6.01, 15.52], [-1.99, 2.09, 17.5], [-1.99, 3.95, 17.5], [-0.0, 6.01, 17.5], [-0.0, 4.05, 19.49], [1.99, 6.01, 19.49], [-2.05, 2.1, 21.47], [-1.97, 3.94, 21.48], [0.04, 6.01, 21.48], [0.02, 4.05, 23.53], [1.98, 6.01, 23.47], [-1.9, 2.12, 25.4], [-2.04, 3.93, 25.46], [-0.05, 6.0, 25.41], [0.01, 5.92, 48.38], [0.04, 0.15, 48.04], [-0.0, 3.62, 48.04], [-1.97, 3.9, 46.69], [2.01, 3.9, 46.65], [1.99, 5.96, 45.32], [-1.94, 5.88, 45.33], [0.02, 1.86, 43.74], [0.02, 5.9, 43.74], [0.06, 3.88, 42.22], [-0.02, 7.93, 42.22], [2.0, 3.88, 40.88], [-1.97, 3.88, 40.88], [-1.96, 5.93, 39.56], [2.01, 5.86, 39.56], [0.02, 5.9, 37.99], [0.02, 1.87, 37.99], [0.06, 7.92, 36.47], [-0.02, 3.89, 36.47], [-1.97, 3.88, 35.13], [2.01, 3.88, 35.12], [2.01, 5.93, 33.81], [-1.97, 5.86, 33.81], [0.02, 1.86, 32.24], [0.02, 5.9, 32.23], [0.07, 3.88, 30.73], [0.01, 7.92, 30.7], [2.0, 3.87, 29.37], [-1.91, 3.87, 29.34], [-2.09, 5.93, 28.06], [1.86, 5.86, 28.05], [-0.09, 0.09, 27.1]], "relaxed_positions_A": [[0.01, 0.02, 7.66], [-2.0, 6.01, 7.62], [2.0, 2.07, 9.51], [1.99, 3.97, 9.52], [-0.01, 1.98, 9.53], [0.0, 0.01, 11.57], [-1.99, 6.01, 11.56], [1.99, 2.09, 13.53], [1.99, 3.95, 13.53], [0.0, 1.97, 13.53], [0.0, 0.01, 15.52], [-1.99, 6.01, 15.52], [1.99, 2.09, 17.5], [1.99, 3.95, 17.5], [0.0, 1.97, 17.5], [0.0, 0.01, 19.49], [-1.99, 6.01, 19.49], [1.94, 2.1, 21.47], [2.0, 3.94, 21.48], [0.03, 1.97, 21.48], [0.01, 0.01, 23.48], [-1.99, 6.0, 23.47], [-1.88, 6.13, 25.39], [1.99, 3.91, 25.47], [-0.08, 1.94, 25.41], [0.01, 4.06, 7.66], [1.98, 6.01, 7.62], [-1.97, 2.07, 9.51], [-1.99, 3.97, 9.52], [-0.01, 6.02, 9.53], [0.0, 4.05, 11.57], [1.99, 6.01, 11.56], [-1.99, 2.09, 13.53], [-1.99, 3.95, 13.53], [0.0, 6.01, 13.53], [0.0, 4.05, 15.52], [1.99, 6.01, 15.52], [-1.99, 2.09, 17.5], [-1.99, 3.95, 17.5], [0.0, 6.01, 17.5], [0.0, 4.05, 19.49], [1.99, 6.01, 19.49], [-2.04, 2.1, 21.47], [-1.97, 3.94, 21.48], [0.03, 6.01, 21.48], [0.02, 4.05, 23.53], [1.98, 6.01, 23.47], [-1.9, 2.12, 25.4], [-2.04, 3.93, 25.47], [-0.06, 6.01, 25.41], [0.01, 5.93, 48.37], [0.03, 0.16, 48.02], [-0.0, 3.63, 48.03], [-1.97, 3.91, 46.67], [2.0, 3.91, 46.63], [1.99, 5.97, 45.31], [-1.95, 5.88, 45.31], [0.02, 1.87, 43.73], [0.02, 5.91, 43.73], [0.06, 3.89, 42.21], [-0.03, 7.93, 42.21], [2.0, 3.89, 40.86], [-1.97, 3.89, 40.86], [-1.97, 5.94, 39.54], [2.0, 5.87, 39.55], [0.02, 5.91, 37.97], [0.02, 1.87, 37.97], [0.06, 7.93, 36.45], [-0.03, 3.9, 36.45], [-1.97, 3.89, 35.11], [2.0, 3.89, 35.11], [2.01, 5.94, 33.79], [-1.97, 5.87, 33.79], [0.02, 1.87, 32.22], [0.02, 5.91, 32.22], [0.07, 3.89, 30.72], [0.02, 7.93, 30.68], [2.01, 3.88, 29.36], [-1.91, 3.88, 29.32], [-2.09, 5.95, 28.04], [1.85, 5.86, 28.03], [-0.08, 0.05, 27.1]], "largest_force_eV_per_A": 0.02}, "notes_on_the_results": {"known_limit": "Our DFT code often warns that a k-mesh, which is shifted off Γ, lacks the crystal's symmetry. For 107 bulk crystals with that warning, the HSE06 gaps were within 0.1 eV of VASP's. Its effect on the slabs is untested. ", "warnings": ["Ag₂ZnSnS₄'s bare levels, and so the dipole, are those of its partly filled plane, and may be far from a real surface's. So may the line-up, where the crystals hardly bond.", "The joined cell has rearranged, moving an atom of Ag in Ag₂ZnSnS₄ by 1.9 Å, and another search could end elsewhere."]}, "run_times": ["structure search with the learned potential PET-MAD and D3 (82 atoms): 218 s on 16 vCPUs (Intel Xeon).", "r²SCAN+rVV10 potentials and edges of a bulk crystal in our DFT code, 2 runs (5 to 8 atoms): 5 to 7 s each on 16 vCPUs (AMD EPYC, Intel Xeon).", "HSE06 band edges of a bulk crystal in our DFT code, 2 runs (5 to 8 atoms): 12 to 14 s each on 16 vCPUs (AMD EPYC, Intel Xeon).", "r²SCAN+rVV10 relaxation of a slab in our DFT code, 5 runs (32 to 82 atoms): 43 to 478 s each on 16 vCPUs (AMD EPYC).", "r²SCAN+rVV10 single point of a slab in our DFT code, 5 runs (32 to 82 atoms): 21 to 189 s each on 16 vCPUs (AMD EPYC, Intel Xeon)."]}